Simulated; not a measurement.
{"formula": "Zr2TiRh5", "space_group": "Pbam", "property": "orbital make-up of the electronic states", "method": {"name": "r²SCAN, with Löwdin's projections of the states", "program": "our DFT code", "known_error": "In our tests on 61 crystals, our DFT code and VASP agreed within 0.05 eV on a centre and 1 point on a share nine times in ten, but another choice of orbitals often changes a share by 10 to 60% of itself, and typically moves a centre by 0.1 eV, or by 0.3 for an early metal's d and 0.7 for a metal's p."}, "notes": ["Our DFT code projects the states on free atoms' orbitals, made orthogonal by Löwdin's method, and our own script averages over energy, so counts and shares are approximate.", "A shell's centre is the mean energy of the middle 80% of its filled states, over all its element's atoms, and its marks are the means around their 10% and 90% points. Its count includes its share of the bonds, so a formally empty shell has one too.", "Energies are from the Fermi level, and states are counted down to −12 eV, or −17 for Zr 4d and Ti 3d. A shell may have gaps between its marks, so its centre is a mean and needn't be a level. Weight in a distant band can pull a mark far out, and the centre too.", "Densities of states are of both spins, and are converged to about 5%, except beside narrow peaks and in dips. Those at the Fermi level are averaged over about 0.1 eV, so beside a steep edge they take in its tail.", "The rest of the states lies in shells that aren't named, such as most elements' outer s, or in no orbital, as between the atoms. Most metals' empty p shells aren't projected on, so their neighbours' counts and shares take in part of that weight."], "structure": {"cell": {"a": 5.554, "b": 10.811, "c": 4.175}, "sites": [["Zr", "4g", 0.1621, 0.3557, 0], ["Ti", "2b", 0, 0, 0.5], ["Rh", "2d", 0, 0.5, 0.5], ["Rh", "4g", 0.1789, 0.1034, 0], ["Rh", "4h", 0.0905, 0.7607, 0.5]], "relaxed_in": "r²SCAN", "starting_structure": "a guess, made by putting other elements into another crystal's structure, and relaxing or resizing it with learned potentials"}, "values": {"filled_shells": {"Zr 4d": {"electrons_per_atom": 2.9, "centre_eV": -3.08, "lower_mark_eV": -4.8, "upper_mark_eV": -0.8}, "Ti 3d": {"electrons_per_atom": 2.6, "centre_eV": -2.68, "lower_mark_eV": -4.5, "upper_mark_eV": -0.7}, "Rh 4d": {"electrons_per_atom": 8.3, "centre_eV": -2.81, "lower_mark_eV": -4.5, "upper_mark_eV": -1.0}}, "states_at_the_fermi_level_per_eV_per_atom": 0.45, "mean_states_per_eV_per_atom_in_ranges_from_the_fermi_level": {"−1.5 to 0 eV": 0.82, "−0.3 to 0 eV": 0.57, "0 to 0.3 eV": 0.34, "0 to 1.5 eV": 0.69}, "shares_at_the_fermi_level_percent": {"Rh 4d": 53, "Zr 4d": 18, "Ti 3d": 11, "the rest": 18}, "states_at_the_fermi_level_per_eV_per_atom_of_its_element": {"Zr 4d": 0.31, "Ti 3d": 0.4, "Rh 4d": 0.38}}, "ground_state": {"method": "r²SCAN", "program": "our DFT code", "energy_above_hull_meV_per_atom": 0, "magnetic_order": "none"}, "notes_on_the_results": {"notes": ["Within 1.5 eV of the Fermi level the density of states, per eV and atom and averaged over about 0.1 eV, is highest (1.25) at the lower end of that range. Within 1.5 eV of the Fermi level it is lowest (0.29) at +0.30 eV."]}, "run_times": {"this_property": ["Our DFT code, r²SCAN single point with density of states (16 atoms, 252 k-points, 1,152-point k-mesh for the density of states): 36 s on 16 vCPUs (AMD EPYC)."]}}